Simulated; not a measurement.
{"material": "Pnma SnS(100) on F-43m InSb(111)A", "family": "junctions of semiconductors and insulators", "design": {"substrate": "InSb", "film": "SnS", "fit": 1}, "method": "One abrupt interface between two stoichiometric slabs in vacuum, at 0 K, with the film strained to the substrate. Indices are on the axes of each space group's standard setting. Each crystal was relaxed beforehand in r²SCAN+rVV10 in VASP. The learned potential PET-MAD ranked its faces and endings, and with D3 chose the arrangement, and but for magnetic metals and some other magnets set the film's thinning and inner displacements and each slab's far face, which DFT holds as they are. r²SCAN+rVV10 in our DFT code (PAW, 480 eV, dipole correction) relaxed up to 6 Å on each side of the interface, and the same atoms of each slab alone, for up to three pairs of endings. The values are those of the pair with the highest work of separation less the cost of its two cuts, which is the potential's. Band edges are those of the unstrained bulk crystals in HSE06, plus any spin–orbit shift, lined up by the atoms' potentials in each slab's middle, and followed to the interface along any field there. The spin–orbit shifts of InSb are HSE06's own, on that build. They're how far the whole zone's edges move, against the mean potential, when the coupling is turned on. The spin–orbit shifts of SnS are from r²SCAN in VASP. A bare slab's levels follow its field only until a band edge reaches the Fermi level, but the dipole follows it all the way, as the joined cell's levels do.", "check_against_measurements": {"summary": "The valence offsets were compared with published measurements on 103 pairs, whatever face was measured, and the conduction offsets on 40, many of them derived from measured gaps. They were 0.91 and 0.93 eV off (root mean square). Half of the valence offsets were within 0.38 eV, but 19 missed by over 1 eV, and the worst by 3.9 eV. Sorted afterwards, those with a face that is said to be made neutral by a partly filled plane, or with a warning of a field, did no better than predicting no change, and those with a gap of over 6 eV were about 1.2 eV off. The work and the dipole are unchecked. About a fifth of the library was added after this comparison: most of its magnets, ordered alloys and semimetals, every crystal of over 24 atoms, and those with Pr, Nd or a noble gas.", "properties": {"valence offset": {"bar": "missed, with a mean error in a change of 0.92 eV, against a bar of 0.35 and 1.76 for predicting no change", "least_change_taken_as_resolved": "0.95 eV"}, "conduction offset": {"bar": "missed, with a mean error in a change of 0.70 eV, against a bar of 0.35 and 1.42 for predicting no change", "least_change_taken_as_resolved": "0.95 eV"}}}, "known_limit": "Our DFT code often warns that a k-mesh, which is shifted off Γ, lacks the crystal's symmetry. For 107 bulk crystals with that warning, the HSE06 gaps were within 0.1 eV of VASP's. Its effect on the slabs is untested.", "warnings": ["Nothing tests how far the two crystals would react in time, or whether this interface could be grown. Other faces, endings or oxygen contents can give very different values."], "caution": "Some of these results are doubtful; see the notes after them.", "substrate": {"formula": "InSb", "space_group": "F-43m", "lattice_lengths_A": [6.528, 6.528, 6.528], "face": "(111)A", "cells_in_the_ending": 4, "outer_planes_before_relaxing": "In₃, Sb₄ at 0.9 Å", "on_the_relaxed_bare_face": "each element's outermost atom lies at a depth of 0.0 Å for In and 0.0 Å for Sb", "hse06_gap_eV": 0.06, "r2scan_rvv10_gap_without_spin_orbit_coupling_eV": 0.09, "spin_orbit_coupling_included": true, "bare_ionisation_energy_eV": null, "bare_electron_affinity_eV": null}, "film": {"formula": "SnS", "space_group": "Pnma", "lattice_lengths_A": [11.164, 3.962, 4.426], "face": "(100)", "cells_in_the_ending": 1, "outer_planes_before_relaxing": "Sn, S at 0.3 Å, S at 2.6 Å, Sn at 2.9 Å", "on_the_relaxed_bare_face": "each element's outermost atom lies at a depth of 0.0 Å for Sn and 0.3 Å for S", "note": "The lattice lengths are the unstrained crystal's, and the bare levels the strained film's.", "hse06_gap_eV": 1.13, "r2scan_rvv10_gap_without_spin_orbit_coupling_eV": 1.05, "spin_orbit_coupling_included": true, "bare_ionisation_energy_eV": 4.77, "bare_electron_affinity_eV": 3.64}, "fit": "4 cells of SnS(100) on 4 of InSb(111)A, with [021] along [10-1], in 73.8 Å² and 112 atoms; the film is strained by +4.3% and +0.9% in the plane and −1.9% along its normal", "values": {"valence_offset_eV": null, "conduction_offset_eV": null, "work_of_separation_J_per_m2": 0.41, "shortest_distance_across_A": 3.13, "interface_dipole_eV": null, "alignment": null}, "standard_errors": {}, "definitions": {"valence_offset_eV": "The film's valence edge less the substrate's.", "conduction_offset_eV": "The film's conduction edge less the substrate's.", "work_of_separation_J_per_m2": "The energy to part the interface into two relaxed slabs, with the film still strained.", "shortest_distance_across_A": "The shortest distance between an atom of the substrate and one of the film.", "interface_dipole_eV": "How far joining raises the film's levels against the substrate's, from where a common vacuum level puts them."}, "search": ["the learned potential PET-MAD, with D3's dispersion, relaxed 32 placings of 2 pairs of endings, and has a work of separation of 0.40 J/m² for this one", "InSb(111)A is made neutral by a partly filled outer plane, and ends, before relaxing and in 4 cells of its face, in In₃, Sb₄ at 0.9 Å", "SnS ends, before relaxing and in one cell of its face, in Sn, S at 0.3 Å, S at 2.6 Å, Sn at 2.9 Å"], "other_endings": null, "bonding": "shortest distance across 3.13 Å (Sn–In, the film's atom first); contacts within 1.17 times their covalent radii and 0.7 Å of both atoms' shortest: Sn–In 2.7 per nm² at 3.13–3.16 Å", "structure": {"cell_A": [[9.231, 0.0, 0.0], [-4.616, 7.995, 0.0], [0.0, 0.0, 57.6]], "symbols": "In Sb Sb Sb Sb In In In In Sb Sb Sb Sb In In In In Sb Sb Sb Sb In In In In Sb Sb Sb Sb In In In In Sb Sb Sb Sb In In In In Sb Sb Sb Sb In In In Sn S S Sn Sn S S Sn Sn S S Sn Sn S S Sn Sn S S Sn Sn S S Sn Sn S S Sn Sn S S Sn Sn S S Sn Sn S S Sn Sn S S Sn Sn S S Sn Sn S S Sn Sn S S Sn Sn S S Sn Sn S S Sn", "substrate_atoms": 48, "positions_from_the_learned_potential_A": [[9.19, 0.01, 6.71], [4.62, 7.98, 9.65], [-2.29, 3.99, 9.24], [0.0, 7.96, 9.24], [2.29, 4.0, 9.25], [2.42, 1.38, 10.3], [-0.0, 5.32, 10.29], [6.81, 1.38, 10.3], [4.62, 5.19, 10.3], [2.31, 1.33, 13.16], [0.0, 5.33, 13.16], [6.92, 1.33, 13.16], [4.62, 5.33, 13.16], [4.62, 2.66, 14.1], [2.31, 6.66, 14.1], [0.0, 2.66, 14.1], [-2.31, 6.66, 14.1], [4.62, 2.66, 16.92], [2.31, 6.66, 16.92], [0.0, 2.66, 16.92], [-2.31, 6.66, 16.92], [-2.31, 4.0, 17.87], [-4.62, 7.99, 17.87], [2.31, 4.0, 17.87], [0.0, 7.99, 17.87], [-2.31, 4.0, 20.69], [-4.62, 7.99, 20.69], [2.31, 4.0, 20.69], [0.0, 7.99, 20.69], [-0.0, 5.33, 21.64], [2.31, 1.33, 21.64], [4.62, 5.33, 21.64], [6.92, 1.33, 21.64], [-0.02, 5.34, 24.47], [2.31, 1.33, 24.44], [4.63, 5.35, 24.44], [6.91, 1.33, 24.44], [2.31, 6.66, 25.41], [4.61, 2.69, 25.38], [-2.32, 6.68, 25.48], [-0.01, 2.66, 25.38], [2.64, 6.85, 28.22], [4.58, 2.71, 28.22], [-2.61, 6.87, 28.3], [-0.05, 2.28, 28.19], [-2.14, 4.11, 28.63], [0.03, 7.86, 28.57], [2.05, 4.12, 28.35], [0.11, 3.37, 50.89], [2.71, 3.87, 50.54], [-0.18, 2.88, 48.35], [3.01, 4.39, 48.01], [0.66, 4.32, 45.42], [3.85, 5.85, 45.05], [0.96, 4.85, 42.85], [3.54, 5.32, 42.48], [0.14, 3.42, 39.93], [2.73, 3.88, 39.58], [-0.16, 2.88, 37.36], [3.03, 4.42, 37.01], [0.71, 4.33, 34.36], [3.85, 5.88, 34.1], [1.01, 4.87, 31.77], [3.65, 5.43, 31.51], [5.88, 5.37, 50.89], [-0.76, 5.86, 50.54], [5.59, 4.88, 48.35], [-0.46, 6.39, 48.01], [-2.81, 6.32, 45.42], [0.38, 7.85, 45.05], [-2.5, 6.85, 42.85], [0.08, 7.32, 42.48], [5.91, 5.41, 39.93], [-0.74, 5.88, 39.58], [5.61, 4.88, 37.36], [-0.43, 6.41, 37.01], [-2.8, 6.34, 34.47], [0.4, 7.86, 34.04], [-2.52, 6.79, 31.93], [0.03, 7.28, 31.57], [3.58, 1.37, 50.89], [6.17, 1.87, 50.54], [3.29, 0.88, 48.35], [6.47, 2.39, 48.01], [4.12, 2.32, 45.42], [-1.92, 3.85, 45.05], [4.42, 2.85, 42.85], [7.0, 3.32, 42.48], [3.61, 1.42, 39.93], [6.19, 1.88, 39.58], [3.3, 0.89, 37.36], [6.49, 2.42, 37.01], [4.1, 2.34, 34.44], [-1.89, 3.86, 34.04], [4.42, 2.86, 31.91], [6.95, 3.28, 31.56], [2.42, 7.37, 50.89], [-4.22, 7.86, 50.54], [2.13, 6.87, 48.35], [0.7, 0.39, 48.01], [7.58, 0.32, 45.42], [1.54, 1.86, 45.05], [7.88, 0.86, 42.85], [1.23, 1.32, 42.48], [2.45, 7.41, 39.93], [-4.2, 7.88, 39.58], [2.15, 6.88, 37.36], [0.72, 0.42, 37.01], [7.62, 0.37, 34.39], [1.53, 1.85, 34.04], [7.87, 0.84, 31.81], [1.25, 1.3, 31.42]], "relaxed_positions_A": [[9.19, 0.01, 6.71], [4.62, 7.98, 9.65], [-2.29, 3.99, 9.24], [0.0, 7.96, 9.24], [2.29, 4.0, 9.25], [2.42, 1.38, 10.3], [-0.0, 5.32, 10.29], [6.81, 1.38, 10.3], [4.62, 5.19, 10.3], [2.31, 1.33, 13.16], [0.0, 5.33, 13.16], [6.92, 1.33, 13.16], [4.62, 5.33, 13.16], [4.62, 2.66, 14.1], [2.31, 6.66, 14.1], [0.0, 2.66, 14.1], [-2.31, 6.66, 14.1], [4.62, 2.66, 16.92], [2.31, 6.66, 16.92], [0.0, 2.66, 16.92], [-2.31, 6.66, 16.92], [-2.31, 4.0, 17.87], [-4.62, 7.99, 17.87], [2.31, 4.0, 17.87], [0.0, 7.99, 17.87], [-2.31, 4.0, 20.69], [-4.62, 7.99, 20.69], [2.31, 4.0, 20.69], [0.0, 7.99, 20.69], [0.0, 5.33, 21.64], [2.31, 1.33, 21.64], [4.62, 5.33, 21.64], [6.92, 1.33, 21.64], [-0.03, 5.35, 24.48], [2.3, 1.34, 24.45], [4.61, 5.35, 24.45], [6.9, 1.33, 24.45], [2.3, 6.66, 25.42], [4.6, 2.69, 25.4], [-2.34, 6.69, 25.48], [-0.02, 2.66, 25.39], [2.63, 6.85, 28.26], [4.58, 2.7, 28.26], [-2.7, 6.9, 28.33], [-0.03, 2.3, 28.24], [-2.15, 4.14, 28.52], [-0.01, 7.83, 28.48], [2.05, 4.13, 28.39], [0.13, 3.39, 50.88], [2.72, 3.88, 50.53], [-0.16, 2.89, 48.34], [3.02, 4.4, 47.99], [0.67, 4.33, 45.4], [3.86, 5.87, 45.03], [0.97, 4.87, 42.83], [3.55, 5.33, 42.47], [0.16, 3.43, 39.92], [2.74, 3.9, 39.56], [-0.15, 2.9, 37.35], [3.05, 4.43, 36.99], [0.71, 4.33, 34.37], [3.86, 5.87, 34.11], [1.03, 4.87, 31.79], [3.67, 5.39, 31.53], [5.9, 5.39, 50.88], [-0.74, 5.88, 50.53], [5.61, 4.89, 48.34], [-0.44, 6.4, 47.99], [-2.79, 6.33, 45.4], [0.4, 7.87, 45.03], [-2.49, 6.87, 42.83], [0.09, 7.33, 42.47], [5.93, 5.43, 39.92], [-0.72, 5.9, 39.56], [5.62, 4.9, 37.35], [-0.41, 6.43, 36.99], [-2.79, 6.32, 34.5], [0.41, 7.84, 34.06], [-2.51, 6.78, 31.96], [0.04, 7.29, 31.57], [3.59, 1.39, 50.88], [6.18, 1.88, 50.53], [3.3, 0.89, 48.34], [6.48, 2.4, 47.99], [4.13, 2.34, 45.4], [-1.91, 3.87, 45.03], [4.44, 2.87, 42.83], [7.02, 3.33, 42.47], [3.62, 1.43, 39.92], [6.2, 1.9, 39.56], [3.32, 0.9, 37.35], [6.51, 2.43, 36.99], [4.11, 2.32, 34.48], [-1.88, 3.84, 34.06], [4.43, 2.84, 31.95], [6.96, 3.29, 31.57], [2.44, 7.38, 50.88], [-4.2, 7.88, 50.53], [2.15, 6.89, 48.34], [0.71, 0.41, 47.99], [7.59, 0.34, 45.4], [1.55, 1.87, 45.03], [7.9, 0.87, 42.83], [1.25, 1.33, 42.47], [2.47, 7.43, 39.92], [-4.18, 7.89, 39.56], [2.16, 6.9, 37.35], [0.74, 0.43, 36.99], [7.62, 0.36, 34.41], [1.54, 1.85, 34.05], [7.89, 0.85, 31.83], [1.27, 1.28, 31.44]], "largest_force_eV_per_A": 0.015}, "notes_on_the_results": {"warnings": ["The slab of InSb carries a field. The values are less sure for that.", "Alone, the slab of InSb has states deep in its gap, as a face that isn't fully reconstructed does. Its bare levels, the dipole and the work may therefore be far from a real surface's, and so may the line-up where the crystals hardly bond.", "Spin–orbit coupling may close or invert InSb's gap, so its edges may be out by a few tenths of an eV.", "The joined cell has next to no gap in r²SCAN, so the offsets depend on how the states there are filled.", "The comparison with measurements had no search of the whole zone, and took every spin–orbit shift from r²SCAN, so it doesn't test how the edges of InSb and SnS are found here."], "why_null": "Values of bare_ionisation_energy_eV, bare_electron_affinity_eV, valence_offset_eV, conduction_offset_eV, interface_dipole_eV, alignment and other_endings that aren't known to be sound are left out."}, "run_times": ["structure search with the learned potential PET-MAD and D3 (112 atoms): 189 s on 16 vCPUs (AMD EPYC).", "r²SCAN+rVV10 potentials and edges of a bulk crystal in our DFT code, 2 runs (2 to 8 atoms): 5 to 8 s each on 16 vCPUs (AMD EPYC, Intel Xeon).", "HSE06 band edges of a bulk crystal in our DFT code, 2 runs (2 to 8 atoms): 6 to 20 s each on 16 vCPUs (AMD EPYC, Intel Xeon).", "r²SCAN+rVV10 relaxation of a slab in our DFT code, 5 runs (48 to 112 atoms): 42 to 199 s each on 16 vCPUs (AMD EPYC).", "r²SCAN+rVV10 single point of a slab in our DFT code, 5 runs (48 to 112 atoms): 50 to 464 s each on 16 vCPUs (AMD EPYC).", "HSE06 band edges of InSb, at listed points and over the zone, in our DFT code (2 atoms): 8 s on 16 vCPUs (AMD EPYC).", "HSE06 band edges of InSb over the zone, without and with spin–orbit coupling, each started from r²SCAN, in our DFT code (2 atoms): 74 s on 16 vCPUs (Intel Xeon).", "HSE06 band edges of SnS, at listed points and over the zone, in our DFT code (8 atoms): 13 s on 16 vCPUs (AMD EPYC)."]}